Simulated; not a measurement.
{"formula": "Zr3Ir7Si4", "space_group": "C2/m", "property": "Bader charges", "method": {"name": "r²SCAN, with Bader's analysis of the density", "program": "our DFT code", "known_error": "In our tests on over 100 crystals, our DFT code's and VASP's mean charges of an element differed by 0.01 e in the median, and by about 0.3 e at most, in perchlorates, where our DFT code's match a calculation with all the electrons."}, "notes": ["Sites are numbered by element in the order of the structure's list, and are given only where an element's atoms differ by 0.05 e or more.", "A Bader charge is not an oxidation state: in a salt it's usually smaller, and in an alloy it also counts how the atoms share the space.", "Our own script averages the atoms' charges, and gives any maximum of the density on a bond between two like atoms of a non-metal or metalloid to those atoms.", "Electrons between the atoms, as in an electride, count as an atom's unless the density has a maximum there.", "The values leave out spin–orbit coupling."], "structure": {"cell": {"a": 14.677, "b": 3.922, "c": 8.97, "beta": 123.72}, "sites": [["Zr", "2a", 0, 0, 0], ["Zr", "4i", 0.327, 0, 0.3319], ["Ir", "2c", 0, 0, 0.5], ["Ir", "4i", 0.1642, 0, 0.429], ["Ir", "4i", 0.3055, 0, 0.9584], ["Ir", "4i", 0.4928, 0, 0.7202], ["Si", "4i", 0.1133, 0, 0.835], ["Si", "4i", 0.3328, 0, 0.7267]], "relaxed_in": "r²SCAN", "starting_structure": "a guess, made by putting other elements into another crystal's structure, and relaxing or resizing it with learned potentials"}, "values": {"mean_charges_e": {"Zr": 1.83, "Ir": -1.37, "Si": 1.03}, "charges_of_unlike_sites_e": {"Zr1": 1.78, "Zr2": 1.85, "Ir1": -0.95, "Ir2": -1.31, "Ir3": -1.73, "Ir4": -1.29, "Si1": 0.83, "Si2": 1.23}, "mean_basin_volumes_Å3": {"Zr": 12.7, "Ir": 19.7, "Si": 9.7}}, "ground_state": {"method": "r²SCAN", "program": "our DFT code", "energy_above_hull_meV_per_atom": 0, "magnetic_order": "none"}, "run_times": {"this_property": ["Our DFT code, r²SCAN single point with Bader charges (14 atoms, 432 k-points): 43 s on 16 vCPUs (AMD EPYC)."]}}